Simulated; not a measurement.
{"material": "amorphous Sb₂₃Si₁₈Ge₁₂Te₂₆.₃Se₂₀.₇", "family": "chalcogenide glasses", "design": {"Ge": 12, "As": 0, "Sb": 23, "Si": 18, "Ga": 0, "chalcogens": {"Te": 56, "Se": 44}}, "nominal_atomic_percent": {"Sb": 23, "Si": 18, "Ge": 12, "Te": 26.32, "Se": 20.68}, "method": "One small cell of this glass, which a learned potential quenched from the melt. r²SCAN-D3 in the DFT code relaxed the atoms without spin, in a cell whose volume the potential had set, and HSE06 was run on the result. A gap lies between a cell's highest filled and lowest empty levels at Γ. The gap without tail states leaves about four orbitals per hundred atoms out of each band. The formation energy is from the elements' crystals, with no correction. The quench is many orders of magnitude faster than any real melt's, and the glass has no hydrogen or pores, so a deposited film may be denser or lighter. This composition may crystallise or unmix when it is really melted. In tests r²SCAN-D3 lowered the potential's resting cells by 20 to 75 meV/atom, so the potential's structures are approximate.", "check_against_measurements": "None of these values has been checked against measurements.", "atoms_in_the_cell": {"Ge": 9, "Sb": 18, "Se": 16, "Si": 14, "Te": 21}, "shows_crystalline_order": false, "formation_energy_ev_per_atom": -0.035, "r2scan_gap_ev": 0.41, "r2scan_gap_without_tail_states_ev": 1.072, "hse06_gap_ev": 0.569, "hse06_gap_without_tail_states_ev": 1.366, "relaxation": {"converged": true, "steps": 33, "energy_change_ev": -2.976, "largest_force_left_ev_per_angstrom": 0.045}, "structure_from_the_learned_potential": {"cubic_cell_side_angstrom": 13.623, "positions_angstrom": {"Ge": [[6.914, 12.095, 12.445], [9.943, 3.784, 4.535], [4.047, 11.784, 7.632], [0.44, 0.115, 7.998], [4.937, 1.928, 5.199], [8.073, 11.225, 0.887], [13.043, 2.584, 3.649], [1.68, 11.812, 6.753], [10.282, 5.164, 8.212]], "Sb": [[10.725, 7.88, 12.236], [7.755, 12.703, 9.935], [8.655, 10.131, 8.727], [9.43, 7.651, 6.949], [10.577, 13.368, 9.978], [12.732, 4.087, 7.72], [2.212, 8.706, 13.074], [12.643, 8.574, 6.195], [7.141, 5.913, 6.262], [4.066, 4.529, 8.738], [1.764, 4.125, 0.206], [11.222, 4.296, 0.668], [7.943, 9.146, 4.898], [9.808, 7.987, 2.981], [11.339, 2.772, 11.813], [1.331, 11.796, 4.099], [8.668, 11.613, 6.2], [10.778, 1.208, 3.946]], "Se": [[3.184, 7.574, 1.646], [2.958, 6.996, 5.057], [3.532, 0.317, 2.117], [2.131, 1.952, 8.296], [9.59, 4.75, 10.596], [6.564, 11.855, 2.688], [0.038, 3.82, 10.785], [1.186, 1.507, 4.862], [11.98, 7.489, 9.894], [1.19, 9.877, 9.66], [10.287, 11.776, 1.709], [3.609, 10.542, 3.968], [0.248, 13.557, 10.457], [2.253, 6.437, 8.611], [4.524, 4.126, 6.178], [6.529, 2.33, 9.949]], "Si": [[5.857, 0.311, 2.036], [1.14, 9.583, 7.368], [12.566, 9.676, 10.039], [4.702, 11.168, 11.985], [10.577, 0.407, 1.466], [11.095, 11.083, 8.809], [13.337, 2.875, 1.284], [3.083, 1.924, 3.664], [1.317, 1.953, 10.404], [2.894, 8.048, 7.099], [6.548, 0.607, 13.426], [5.574, 2.285, 12.072], [2.467, 8.638, 3.536], [7.294, 4.433, 10.552]], "Te": [[12.046, 10.362, 12.41], [2.787, 11.391, 0.021], [2.987, 1.882, 12.361], [6.843, 2.203, 3.411], [11.648, 11.289, 6.299], [8.418, 5.492, 3.165], [3.129, 4.235, 2.673], [4.644, 8.69, 11.607], [6.269, 4.572, 12.866], [13.605, 9.251, 3.492], [8.126, 8.606, 0.796], [12.414, 4.919, 4.879], [4.138, 12.8, 10.111], [6.376, 6.35, 9.146], [5.791, 13.361, 6.474], [12.699, 6.627, 0.218], [5.051, 9.316, 7.63], [8.579, 3.502, 6.889], [8.861, 1.662, 0.045], [12.853, 0.611, 0.219], [11.658, 1.43, 7.51]]}}, "structure_relaxed_by_dft": {"cubic_cell_side_angstrom": 13.623, "positions_angstrom": {"Ge": [[6.778, 12.346, 12.515], [9.588, 3.134, 4.334], [4.402, 11.658, 7.688], [0.669, 0.232, 8.044], [4.841, 1.996, 5.828], [7.927, 11.322, 0.787], [12.946, 2.493, 3.72], [2.048, 12.184, 6.553], [10.159, 4.834, 7.951]], "Sb": [[10.701, 7.693, 11.914], [7.688, 12.056, 10.049], [8.787, 9.25, 8.391], [9.787, 7.151, 6.597], [10.34, 12.472, 10.628], [12.752, 4.059, 7.608], [2.225, 8.976, 13.089], [12.827, 8.978, 6.122], [7.214, 6.262, 5.693], [4.123, 4.734, 8.669], [1.771, 4.164, 0.343], [11.178, 4.337, 0.617], [6.756, 8.846, 4.445], [9.17, 8.229, 2.965], [11.433, 2.552, 11.842], [1.284, 12.251, 3.983], [8.348, 10.708, 5.919], [11.067, 0.637, 4.107]], "Se": [[3.131, 7.795, 1.659], [2.554, 7.103, 5.04], [3.613, 0.366, 2.439], [2.218, 2.163, 8.427], [9.675, 4.691, 10.444], [6.876, 12.05, 2.873], [0.084, 3.723, 11.069], [1.266, 1.757, 4.918], [12.231, 7.314, 9.7], [1.126, 10.181, 9.526], [10.274, 11.669, 1.276], [3.465, 10.699, 4.051], [0.485, 13.488, 10.491], [2.282, 6.586, 8.634], [4.287, 4.409, 6.146], [6.548, 2.329, 10.199]], "Si": [[5.925, 0.442, 2.285], [1.364, 9.94, 7.226], [12.59, 9.553, 9.82], [4.573, 11.473, 12.051], [10.541, 0.282, 1.614], [10.908, 10.769, 8.721], [13.293, 2.991, 1.376], [3.322, 2.158, 3.89], [1.401, 1.928, 10.51], [2.88, 8.165, 7.077], [6.584, 0.788, 0.051], [5.643, 2.465, 12.305], [2.348, 8.81, 3.536], [7.349, 4.47, 10.602]], "Te": [[12.063, 10.169, 12.225], [2.58, 11.7, 13.591], [3.122, 1.762, 12.522], [6.696, 2.329, 3.774], [11.885, 11.632, 6.532], [8.058, 5.647, 2.998], [3.364, 4.333, 2.617], [4.598, 8.994, 11.578], [6.45, 4.793, 12.962], [13.512, 9.569, 3.411], [7.992, 8.755, 0.436], [12.09, 4.764, 4.869], [4.274, 13.103, 10.133], [6.514, 6.281, 9.103], [6.565, 12.764, 6.611], [12.608, 6.657, 0.056], [5.168, 9.052, 7.488], [8.599, 3.058, 6.875], [8.882, 1.823, 0.359], [12.749, 0.724, 0.245], [11.903, 1.405, 7.628]]}}, "run_times": ["a learned potential's quench at 0.5 K/ps in LAMMPS, 4 melts to a run, 4 runs (399 to 401 atoms): 5,082 to 7,469 s each on 4 vCPUs (AMD EPYC).", "a learned potential's quench of 6 small cells in LAMMPS (79 atoms): 197 s on 4 vCPUs (AMD EPYC).", "r²SCAN-D3 relaxation, 6 runs (77 to 80 atoms): 121 to 629 s each on 16 vCPUs (AMD EPYC, Intel Xeon).", "r²SCAN-D3 single point, 6 runs (77 to 80 atoms): 13 to 20 s each on 16 vCPUs (AMD EPYC, Intel Xeon).", "HSE06 single point, 6 runs (77 to 80 atoms): 25 to 80 s each on 16 vCPUs (AMD EPYC)."]}